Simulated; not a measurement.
{"formula": "CsPt2B2", "space_group": "C2/m", "property": "orbital make-up of the electronic states", "method": {"name": "r²SCAN, with Löwdin's projections of the states", "program": "our DFT code", "known_error": "In our tests on 61 crystals, our DFT code and VASP agreed within 0.05 eV on a centre and 1 point on a share nine times in ten, but another choice of orbitals often changes a share by 10 to 60% of itself, and typically moves a centre by 0.1 eV, or by 0.3 for an early metal's d and 0.7 for a metal's p."}, "notes": ["Our DFT code projects the states on free atoms' orbitals, made orthogonal by Löwdin's method, and our own script averages over energy, so counts and shares are approximate.", "A shell's centre is the mean energy of the middle 80% of its filled states, over all its element's atoms, and its marks are the means around their 10% and 90% points. Its count includes its share of the bonds, so a formally empty shell has one too.", "Energies are from the Fermi level, and states are counted down to −12 eV, or −17 for Cs 5p and B 2p. A shell may have gaps between its marks, so its centre is a mean and needn't be a level. Weight in a distant band can pull a mark far out, and the centre too.", "Densities of states are of both spins, and are converged to about 5%, except beside narrow peaks and in dips. Those at the Fermi level are averaged over about 0.1 eV, so beside a steep edge they take in its tail.", "The empty d shell of Cs isn't projected on, though those of Ca, Sr and Ba are. So the other atoms' figures take in part of that weight, and can read up to about a fifth higher than they would beside one of those three.", "The rest of the states lies in shells that aren't named, such as most elements' outer s, or in no orbital, as between the atoms. Most metals' empty p shells aren't projected on, so their neighbours' counts and shares take in part of that weight.", "These states are calculated without spin–orbit coupling, which would split Cs 5p and Pt 5d."], "values": {"filled_shells": {"Cs 5p": {"electrons_per_atom": 6.0, "centre_eV": -10.48, "lower_mark_eV": -10.9, "upper_mark_eV": -10.0}, "Pt 5d": {"electrons_per_atom": 8.8, "centre_eV": -4.36, "lower_mark_eV": -7.6, "upper_mark_eV": -2.3}, "B 2p": {"electrons_per_atom": 2.6, "centre_eV": -4.92, "lower_mark_eV": -9.2, "upper_mark_eV": -1.3}}, "states_at_the_fermi_level_per_eV_per_atom": 0.19, "mean_states_per_eV_per_atom_in_ranges_from_the_fermi_level": {"−1.5 to 0 eV": 0.18, "−0.3 to 0 eV": 0.18, "0 to 0.3 eV": 0.21, "0 to 1.5 eV": 0.3}, "shares_at_the_fermi_level_percent": {"B 2p": 43, "Pt 5d": 37, "the rest": 19}, "states_at_the_fermi_level_per_eV_per_atom_of_its_element": {"Pt 5d": 0.18, "B 2p": 0.21}}, "structure": {"cell": {"a": 5.195, "b": 6.612, "c": 7.111, "beta": 113.38}, "sites": [["Cs", "2a", 0, 0, 0], ["Pt", "4h", 0, 0.2058, 0.5], ["B", "4i", 0.3289, 0, 0.5109]], "relaxed_in": "r²SCAN", "starting_structure": "a guess, made by putting other elements into another crystal's structure, and relaxing or resizing it with learned potentials"}, "ground_state": {"method": "r²SCAN", "program": "our DFT code", "energy_above_hull_meV_per_atom": 0, "magnetic_order": "none"}, "notes_on_the_results": {"notes": ["Within 1.5 eV of the Fermi level the density of states, per eV and atom and averaged over about 0.1 eV, is highest (0.58) at the upper end of that range. Within 1.5 eV of the Fermi level it is lowest (0.14) at −0.55 eV."]}, "run_times": {"this_property": ["Our DFT code, r²SCAN single point with density of states (5 atoms, 486 k-points, 2,890-point k-mesh for the density of states): 26 s on 16 vCPUs (Intel Xeon)."]}}